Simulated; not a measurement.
{"material": "R-3m B₆O(0001) on P6₃/mmc MoS₂(0001)", "family": "junctions of semiconductors and insulators", "design": {"substrate": "MoS2", "film": "B6O", "fit": 1}, "method": "One abrupt interface between two stoichiometric slabs in vacuum, at 0 K, with the film strained to the substrate. Indices are on the axes of each space group's standard setting. Each crystal was relaxed beforehand in r²SCAN+rVV10 in VASP. The learned potential PET-MAD ranked its faces and endings, and with D3 chose the arrangement, and but for magnetic metals and some other magnets set the film's thinning and inner displacements and each slab's far face, which DFT holds as they are. r²SCAN+rVV10 in our DFT code (PAW, 480 eV, dipole correction) relaxed up to 6 Å on each side of the interface, and the same atoms of each slab alone, for up to three pairs of endings. The values are those of the pair with the highest work of separation less the cost of its two cuts, which is the potential's less what the bare slabs gain in DFT. Band edges are those of the unstrained bulk crystals in HSE06, plus any spin–orbit shift from r²SCAN in VASP, lined up by the atoms' potentials in each slab's middle, and followed to the interface along any field there.", "check_against_measurements": {"summary": "The valence offsets were compared with published measurements on 103 pairs, whatever face was measured, and the conduction offsets on 40, many of them derived from measured gaps. They were 0.91 and 0.93 eV off (root mean square). Half of the valence offsets were within 0.38 eV, but 19 missed by over 1 eV, and the worst by 3.9 eV. Sorted afterwards, those with a face that is said to be made neutral by a partly filled plane, or with a warning of a field, did no better than predicting no change, and those with a gap of over 6 eV were about 1.2 eV off. The work and the dipole are unchecked. About a fifth of the library was added after this comparison: most of its magnets, ordered alloys and semimetals, every crystal of over 24 atoms, and those with Pr, Nd or a noble gas.", "properties": {"valence offset": {"bar": "missed, with a mean error in a change of 0.92 eV, against a bar of 0.35 and 1.76 for predicting no change", "least_change_taken_as_resolved": "0.95 eV"}, "conduction offset": {"bar": "missed, with a mean error in a change of 0.70 eV, against a bar of 0.35 and 1.42 for predicting no change", "least_change_taken_as_resolved": "0.95 eV"}}}, "warnings": ["Nothing tests how far the two crystals would react in time, or whether this interface could be grown. Other faces, endings or oxygen contents can give very different values."], "caution": "Some of these results are doubtful; see the notes after them.", "substrate": {"formula": "MoS2", "space_group": "P6_3/mmc", "lattice_lengths_A": [3.175, 3.175, 12.402], "face": "(0001)", "cells_in_the_ending": 1, "outer_planes_before_relaxing": "S, Mo at 1.6 Å", "on_the_relaxed_bare_face": "each element's outermost atom lies at a depth of 0.0 Å for S and 1.6 Å for Mo", "hse06_gap_eV": 1.45, "r2scan_rvv10_gap_without_spin_orbit_coupling_eV": 1.01, "spin_orbit_coupling_included": true, "bare_ionisation_energy_eV": 5.73, "bare_electron_affinity_eV": 4.29}, "film": {"formula": "B6O", "space_group": "R-3m", "lattice_lengths_A": [5.373, 5.373, 12.259], "face": "(0001)", "cells_in_the_ending": 1, "outer_planes_before_relaxing": "B₃, B₃O at 1.0 Å, B₃O at 1.8 Å, B₃ at 2.8 Å", "on_the_relaxed_bare_face": "each element's outermost atom lies at a depth of 0.0 Å for B and 0.8 Å for O", "note": "The lattice lengths are the unstrained crystal's, and the bare levels the strained film's.", "hse06_gap_eV": 2.8, "r2scan_rvv10_gap_without_spin_orbit_coupling_eV": 2.11, "spin_orbit_coupling_included": false, "bare_ionisation_energy_eV": 7.59, "bare_electron_affinity_eV": 4.79}, "fit": "1 cell of B₆O(0001) on 3 of MoS₂(0001), with [2-1-10] along [1-100], in 26.2 Å² and 92 atoms; the film is strained by +2.4% and +2.4% in the plane and −0.3% along its normal", "values": {"valence_offset_eV": -2.2, "conduction_offset_eV": -0.84, "work_of_separation_J_per_m2": 0.67, "shortest_distance_across_A": 2.07, "interface_dipole_eV": -0.33, "alignment": "staggered (type II), with the lower conduction edge in B₆O and the higher valence edge in MoS₂"}, "standard_errors": {}, "definitions": {"valence_offset_eV": "The film's valence edge less the substrate's.", "conduction_offset_eV": "The film's conduction edge less the substrate's.", "work_of_separation_J_per_m2": "The energy to part the interface into two relaxed slabs, with the film still strained.", "shortest_distance_across_A": "The shortest distance between an atom of the substrate and one of the film.", "interface_dipole_eV": "How far joining raises the film's levels against the substrate's, from where a common vacuum level puts them."}, "search": ["the learned potential PET-MAD, with D3's dispersion, relaxed 32 placings, and has a work of separation of 1.12 J/m² for this one", "MoS₂ ends, before relaxing and in one cell of its face, in S, Mo at 1.6 Å", "B₆O ends, before relaxing and in one cell of its face, in B₃, B₃O at 1.0 Å, B₃O at 1.8 Å, B₃ at 2.8 Å"], "other_endings": [], "bonding": "shortest distance across 2.07 Å (B–S, the film's atom first); contacts within 1.17 times their covalent radii and 0.7 Å of both atoms' shortest: B–S 11.5 per nm² at 2.07–2.09 Å", "structure": {"cell_A": [[0.0, 5.499, 0.0], [-4.762, -2.749, 0.0], [0.0, 0.0, 51.2]], "symbols": "S Mo S S Mo S S Mo S S Mo S S Mo S S Mo S S Mo S S Mo S S Mo S S Mo S S Mo S S Mo S B B B O B B B B B B O B B B B B B O B B B B B B O B B B B B B O B B B B B B O B B B B B B O B B B B B B O B B B", "substrate_atoms": 36, "positions_from_the_learned_potential_A": [[-1.59, 0.92, 6.54], [-3.18, 1.83, 8.09], [-1.59, 0.92, 9.65], [-3.17, 1.83, 12.7], [-1.59, 0.92, 14.25], [-3.17, 1.83, 15.81], [-1.59, 0.92, 18.9], [-3.17, 1.83, 20.46], [-1.59, 0.92, 22.01], [-3.19, 1.82, 24.96], [-1.57, 1.08, 26.55], [-3.06, 1.89, 28.2], [-3.18, -1.83, 6.54], [-0.0, 1.83, 8.09], [-3.18, -1.83, 9.65], [-0.0, 1.83, 12.7], [-3.17, -1.83, 14.25], [-0.0, 1.83, 15.81], [-3.17, -1.83, 18.9], [-0.0, 1.83, 20.46], [-3.17, -1.83, 22.01], [-4.74, -0.88, 24.96], [-3.31, 3.58, 26.57], [-4.73, -1.06, 28.2], [-0.0, 3.67, 6.54], [-1.59, -0.92, 8.09], [-0.0, 3.67, 9.65], [-1.59, 4.58, 12.7], [-0.0, 3.67, 14.25], [-1.59, 4.58, 15.81], [-0.0, 3.67, 18.9], [-1.59, 4.58, 20.46], [-0.0, 3.67, 22.01], [-1.53, 4.56, 25.15], [-4.58, 0.82, 26.63], [-1.68, -0.87, 28.04], [-1.13, 1.62, 44.66], [-2.54, 0.81, 44.66], [-1.13, -0.01, 44.66], [-3.19, 3.56, 43.91], [-2.45, -0.65, 43.71], [-4.68, -1.94, 43.72], [-2.44, 2.26, 43.71], [-0.76, 2.27, 43.06], [-3.29, 0.81, 43.06], [-0.76, 4.85, 43.06], [-0.02, 3.56, 42.81], [-2.12, -0.09, 42.02], [-0.57, 0.81, 42.02], [-2.12, 1.7, 42.02], [-2.67, -1.04, 40.73], [-4.23, -1.95, 40.73], [-2.67, 2.65, 40.73], [-0.01, 3.55, 39.87], [-4.02, 2.11, 39.67], [-1.52, 3.56, 39.67], [-4.03, -0.51, 39.67], [-2.36, -0.5, 39.03], [-0.09, 0.8, 39.03], [-2.36, 2.11, 39.03], [-1.6, 0.8, 38.83], [-3.71, 2.65, 37.97], [-2.15, 3.55, 37.97], [-3.71, -1.04, 37.97], [-4.26, 1.71, 36.66], [-1.06, 3.55, 36.66], [-4.25, -0.1, 36.66], [-1.6, 0.8, 35.8], [-0.85, 2.11, 35.6], [-3.11, 0.81, 35.6], [-0.85, 4.99, 35.6], [-3.95, 2.25, 34.96], [-1.68, 3.55, 34.96], [-3.94, -0.64, 34.96], [-3.19, 3.55, 34.76], [-0.54, 2.65, 33.91], [-3.74, 0.8, 33.9], [-0.53, 4.46, 33.9], [-1.09, 1.71, 32.61], [-2.65, 0.79, 32.6], [-1.07, -0.09, 32.6], [-3.19, 3.56, 31.77], [-2.42, -0.66, 31.54], [-4.69, -1.91, 31.56], [-2.46, 2.24, 31.57], [-0.8, 2.29, 30.96], [-3.28, 0.76, 30.94], [-0.72, 4.88, 30.93], [-0.01, 3.56, 30.71], [-1.98, -0.11, 29.82], [-0.58, 0.93, 29.88], [-2.19, 1.64, 29.89]], "relaxed_positions_A": [[-1.59, 0.92, 6.54], [-3.18, 1.83, 8.09], [-1.59, 0.92, 9.65], [-3.17, 1.83, 12.7], [-1.59, 0.92, 14.25], [-3.17, 1.83, 15.81], [-1.59, 0.92, 18.9], [-3.17, 1.83, 20.46], [-1.59, 0.92, 22.01], [-3.19, 1.77, 25.09], [-1.59, 0.85, 26.66], [-3.11, 1.83, 28.27], [-3.18, -1.83, 6.54], [-0.0, 1.83, 8.09], [-3.18, -1.83, 9.65], [0.0, 1.83, 12.7], [-3.17, -1.83, 14.25], [0.0, 1.83, 15.81], [-3.17, -1.83, 18.9], [0.0, 1.83, 20.46], [-3.17, -1.83, 22.01], [-4.76, -0.97, 25.1], [-3.17, 3.6, 26.65], [-4.74, -1.08, 28.27], [-0.0, 3.67, 6.54], [-1.59, -0.92, 8.09], [-0.0, 3.67, 9.65], [-1.59, 4.58, 12.7], [0.0, 3.67, 14.25], [-1.59, 4.58, 15.81], [0.0, 3.67, 18.9], [-1.59, 4.58, 20.46], [0.0, 3.67, 22.01], [-1.58, 4.51, 25.1], [-4.76, 0.86, 26.63], [-1.69, -0.95, 28.27], [-1.1, 1.66, 44.89], [-2.52, 0.85, 44.89], [-1.1, 0.03, 44.89], [-3.16, 3.6, 44.14], [-2.42, -0.61, 43.94], [-4.65, -1.9, 43.94], [-2.42, 2.31, 43.94], [-0.73, 2.31, 43.29], [-3.26, 0.85, 43.29], [-0.73, 4.89, 43.29], [0.01, 3.6, 43.03], [-2.09, -0.05, 42.25], [-0.54, 0.85, 42.25], [-2.09, 1.74, 42.25], [-2.64, -1.0, 40.96], [-4.2, -1.9, 40.96], [-2.64, 2.69, 40.96], [0.01, 3.59, 40.1], [-3.99, 2.15, 39.9], [-1.5, 3.6, 39.9], [-4.0, -0.46, 39.9], [-2.33, -0.46, 39.26], [-0.06, 0.84, 39.26], [-2.33, 2.15, 39.26], [-1.57, 0.85, 39.06], [-3.68, 2.69, 38.2], [-2.12, 3.6, 38.2], [-3.68, -1.0, 38.2], [-4.23, 1.75, 36.89], [-1.03, 3.59, 36.89], [-4.23, -0.06, 36.89], [-1.57, 0.85, 36.03], [-0.82, 2.15, 35.82], [-3.08, 0.85, 35.82], [-0.82, 5.04, 35.83], [-3.92, 2.29, 35.19], [-1.65, 3.59, 35.19], [-3.92, -0.59, 35.19], [-3.16, 3.59, 34.98], [-0.51, 2.69, 34.13], [-3.71, 0.84, 34.13], [-0.5, 4.5, 34.13], [-1.06, 1.76, 32.81], [-2.62, 0.84, 32.82], [-1.04, -0.05, 32.82], [-3.16, 3.6, 31.99], [-2.39, -0.61, 31.75], [-4.67, -1.87, 31.75], [-2.44, 2.28, 31.75], [-0.77, 2.31, 31.13], [-3.24, 0.81, 31.13], [-0.71, 4.92, 31.13], [0.01, 3.6, 30.92], [-2.02, -0.04, 30.1], [-0.59, 0.92, 30.1], [-2.13, 1.68, 30.11]], "largest_force_eV_per_A": 0.073}, "notes_on_the_results": {"warnings": ["In the slab of B₆O, the elements' potentials have shifted from the bulk's by amounts that differ by 0.27 eV, and their mean places its edges.", "Alone, the slab of B₆O has states deep in its gap, as a face that isn't fully reconstructed does. Its bare levels, the dipole and the work may therefore be far from a real surface's, and so may the line-up where the crystals hardly bond."]}, "run_times": ["structure search with the learned potential PET-MAD and D3 (92 atoms): 156 s on 16 vCPUs (Intel Xeon).", "r²SCAN+rVV10 potentials and edges of a bulk crystal in our DFT code, 2 runs (6 to 14 atoms): 4 to 5 s each on 16 vCPUs (AMD EPYC, Intel Xeon).", "HSE06 band edges of a bulk crystal in our DFT code, 2 runs (6 to 14 atoms): 6 to 8 s each on 16 vCPUs (AMD EPYC, Intel Xeon).", "r²SCAN+rVV10 relaxation of a slab in our DFT code, 3 runs (36 to 92 atoms): 25 to 351 s each on 16 vCPUs (AMD EPYC).", "r²SCAN+rVV10 single point of a slab in our DFT code, 3 runs (36 to 92 atoms): 18 to 88 s each on 16 vCPUs (AMD EPYC)."]}